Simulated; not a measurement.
{"formula": "Zr2AsTe", "space_group": "P6_3/mmc", "property": "orbital make-up of the electronic states", "method": {"name": "r²SCAN, with Löwdin's projections of the states", "program": "our DFT code", "known_error": "In our tests on 61 crystals, our DFT code and VASP agreed within 0.05 eV on a centre and 1 point on a share nine times in ten, but another choice of orbitals often changes a share by 10 to 60% of itself, and typically moves a centre by 0.1 eV, or by 0.3 for an early metal's d and 0.7 for a metal's p."}, "notes": ["Our DFT code projects the states on free atoms' orbitals, made orthogonal by Löwdin's method, and our own script averages over energy, so counts and shares are approximate.", "A shell's centre is the mean energy of the middle 80% of its filled states, over all its element's atoms, and its marks are the means around their 10% and 90% points. Its count includes its share of the bonds, so a formally empty shell has one too.", "Energies are from the Fermi level, and states are counted down to −17 eV. A shell may have gaps between its marks, so its centre is a mean and needn't be a level. Weight in a distant band can pull a mark far out, and the centre too.", "Densities of states are of both spins, and are converged to about 5%, except beside narrow peaks and in dips. Those at the Fermi level are averaged over about 0.1 eV, so beside a steep edge they take in its tail.", "The rest of the states lies in shells that aren't named, such as most elements' outer s, or in no orbital, as between the atoms. Most metals' empty p shells aren't projected on, so their neighbours' counts and shares take in part of that weight.", "These states are calculated without spin–orbit coupling, which would split Te 5p."], "values": {"filled_shells": {"Zr 4d": {"electrons_per_atom": 3.2, "centre_eV": -3.03, "lower_mark_eV": null, "upper_mark_eV": -0.5}, "As 4s": {"electrons_per_atom": 1.5, "centre_eV": -12.23, "lower_mark_eV": -12.6, "upper_mark_eV": -11.7}, "As 4p": {"electrons_per_atom": 3.7, "centre_eV": -4.34, "lower_mark_eV": -5.9, "upper_mark_eV": -3.3}, "Te 5s": {"electrons_per_atom": 1.7, "centre_eV": -12.68, "lower_mark_eV": -13.3, "upper_mark_eV": -11.6}, "Te 5p": {"electrons_per_atom": 4.4, "centre_eV": -4.39, "lower_mark_eV": -6.0, "upper_mark_eV": -2.8}}, "states_at_the_fermi_level_per_eV_per_atom": 0.42, "mean_states_per_eV_per_atom_in_ranges_from_the_fermi_level": {"−1.5 to 0 eV": 0.4, "−0.3 to 0 eV": 0.39, "0 to 0.3 eV": 0.44, "0 to 1.5 eV": 0.91}, "shares_at_the_fermi_level_percent": {"Zr 4d": 85, "Te 5p": 6, "As 4p": 3, "Te 5s": 1, "the rest": 5}, "states_at_the_fermi_level_per_eV_per_atom_of_its_element": {"Zr 4d": 0.71, "As 4s": 0.002, "As 4p": 0.057, "Te 5s": 0.011, "Te 5p": 0.1}}, "structure": {"cell": {"a": 4.004, "c": 13.101}, "sites": [["Zr", "4f", "1/3", "2/3", 0.6003], ["As", "2a", 0, 0, 0], ["Te", "2c", "1/3", "2/3", 0.25]], "relaxed_in": "r²SCAN", "starting_structure": "a guess, made by putting other elements into another crystal's structure, and relaxing or resizing it with learned potentials"}, "ground_state": {"method": "r²SCAN", "program": "our DFT code", "energy_above_hull_meV_per_atom": 0, "magnetic_order": "none"}, "notes_on_the_results": {"notes": ["Part of Zr 4d lies far down, among the s bands, which pull its lower mark down to −7.7 eV, so that isn't given as a value.", "Within 1.5 eV of the Fermi level the density of states, per eV and atom and averaged over about 0.1 eV, is highest (1.56) at +1.45 eV. Within 1.5 eV of the Fermi level it is lowest (0.25) at −0.75 eV."]}, "run_times": {"this_property": ["Our DFT code, r²SCAN single point with density of states (8 atoms, 300 k-points, 1,805-point k-mesh for the density of states): 39 s on 4 vCPUs (AMD EPYC)."]}}